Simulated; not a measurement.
{"formula": "In7S10", "space_group": "R32", "property": "effective masses", "method": {"name": "r²SCAN+rVV10 without spin–orbit coupling or phonons, as the bare bands' conductivity masses, averaged over each edge's carriers at 300 K", "program": "The DFT code and BoltzTraP2 26.3.1", "known_error": "We have no test on bands as narrow as its holes', whose masses depend strongly on the functional, and whose real carriers often hop as small polarons, while in our tests the electrons' masses of 12 semiconductors were 8% off HSE06's."}, "notes": ["A carrier's mass is the harmonic mean over directions.", "The distance to the next band is the least at one k-point, among the states within 0.1 eV of the edge.", "Coordinates of k are in the reciprocal axes of the conventional cell.", "The remaining notes are on the crystal's structure and ground state.", "The gap in r²SCAN+rVV10 is typically 20 to 30% too narrow, by our tests."], "values": {"electron_mass_mₑ": 0.31, "electron_density_of_states_mass_mₑ": 0.3, "effective_density_of_conduction_states_at_300_K_per_cm3": 4.1e+18, "conduction_bottom_at": "Γ", "distance_to_the_next_conduction_band_eV": 0.82, "hole_mass_mₑ": 6.2, "hole_masses_by_direction_mₑ": {"in the ab plane": 6.2, "along c": 6.1}, "hole_density_of_states_mass_mₑ": 7.4, "effective_density_of_valence_states_at_300_K_per_cm3": 5.1e+20, "valence_top_at": "zone-boundary point k = (0.5, 0, 0.5)", "distance_to_the_next_valence_band_eV": 0.02}, "structure": {"cell": {"a": 13.329, "c": 17.435}, "sites": [["In", "6c", 0, 0, 0.0782], ["In", "18f", -0.0034, 0.5718, 0.7475], ["In", "18f", 0.0937, 0.8954, 0.27], ["S", "6c", 0, 0, 0.3274], ["S", "9d", 0.3963, 0, 0], ["S", "9e", 0.8336, 0, 0.5], ["S", "18f", 0.0342, 0.5759, 0.3948], ["S", "18f", 0.0482, 0.1934, 0.1324]], "relaxed_in": "r²SCAN+rVV10", "starting_structure": "a guess, made by putting other elements into another crystal's structure, and relaxing or resizing it with learned potentials"}, "ground_state": {"method": "r²SCAN+rVV10", "program": "dft", "energy_above_hull_meV_per_atom": 64, "magnetic_order": "none"}, "run_times": {"this_property": ["r²SCAN+rVV10 single point with band energies, 6 runs (34 atoms, 3×3×3 k-mesh): from 30 s (bands at 14 k-points) to 4.3 min (bands at 320 k-points) on 16 vCPUs (AMD EPYC), summing to 11 min.", "BoltzTraP2, band interpolation and Boltzmann transport (34 atoms, 6 bands, 165 irreducible k-points): 6 s on 4 vCPUs (Intel Xeon).", "Together these used 3.0 vCPU-hours."]}}